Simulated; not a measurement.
{"material": "P6₃/mmc SrAgP(0001) on R-3m RbTbSe₂(0001)", "family": "junctions of semiconductors and insulators", "design": {"substrate": "RbTbSe2", "film": "SrAgP", "fit": 1}, "method": "One abrupt interface between two stoichiometric slabs in vacuum, at 0 K, with the film strained to the substrate. Indices are on the axes of each space group's standard setting. Each crystal was relaxed beforehand in r²SCAN+rVV10 in VASP. The learned potential PET-MAD ranked its faces and endings, and with D3 chose the arrangement, and but for magnetic metals and some other magnets set the film's thinning and inner displacements and each slab's far face, which DFT holds as they are. r²SCAN+rVV10 in our DFT code (PAW, 480 eV, dipole correction) relaxed up to 6 Å on each side of the interface, and the same atoms of each slab alone, for up to three pairs of endings. The values are those of the pair with the highest work of separation less the cost of its two cuts, which is the potential's less what the bare slabs gain in DFT. Band edges are those of the unstrained bulk crystals in HSE06, plus any spin–orbit shift from r²SCAN in VASP, lined up by the atoms' potentials in each slab's middle, and followed to the interface along any field there.", "check_against_measurements": {"summary": "The valence offsets were compared with published measurements on 103 pairs, whatever face was measured, and the conduction offsets on 40, many of them derived from measured gaps. They were 0.91 and 0.93 eV off (root mean square). Half of the valence offsets were within 0.38 eV, but 19 missed by over 1 eV, and the worst by 3.9 eV. Sorted afterwards, those with a face that is said to be made neutral by a partly filled plane, or with a warning of a field, did no better than predicting no change, and those with a gap of over 6 eV were about 1.2 eV off. The work and the dipole are unchecked. About a fifth of the library was added after this comparison: most of its magnets, ordered alloys and semimetals, every crystal of over 24 atoms, and those with Pr, Nd or a noble gas.", "properties": {"valence offset": {"bar": "missed, with a mean error in a change of 0.92 eV, against a bar of 0.35 and 1.76 for predicting no change", "least_change_taken_as_resolved": "0.95 eV"}, "conduction offset": {"bar": "missed, with a mean error in a change of 0.70 eV, against a bar of 0.35 and 1.42 for predicting no change", "least_change_taken_as_resolved": "0.95 eV"}}}, "known_limit": "Where our DFT code holds a lanthanide's 4f shell in the core, it uses pslibrary's PAW files with an added f projector. That projector was set by agreement with VASP, so a repeat in VASP isn't wholly independent.", "warnings": ["The 4f electrons of Tb are held in the core, as for a trivalent atom, by pslibrary's PAW files with an added f projector that was set by agreement with VASP.", "Nothing tests how far the two crystals would react in time, or whether this interface could be grown. Other faces, endings or oxygen contents can give very different values."], "caution": "Some of these results are doubtful; see the notes after them.", "substrate": {"formula": "RbTbSe2", "space_group": "R-3m", "lattice_lengths_A": [4.215, 4.215, 23.7], "face": "(0001)", "cells_in_the_ending": 2, "outer_planes_before_relaxing": "Rb, Se₂ at 2.4 Å", "on_the_relaxed_bare_face": "each element's outermost atom lies at a depth of 0.0 Å for Rb, 2.0 Å for Se and 3.6 Å for Tb", "hse06_gap_eV": 2.54, "r2scan_rvv10_gap_without_spin_orbit_coupling_eV": 2.22, "spin_orbit_coupling_included": true, "bare_ionisation_energy_eV": 1.92, "bare_electron_affinity_eV": -0.61}, "film": {"formula": "SrAgP", "space_group": "P6_3/mmc", "lattice_lengths_A": [4.394, 4.394, 8.251], "face": "(0001)", "cells_in_the_ending": 2, "outer_planes_before_relaxing": "Sr, Ag₂P₂ at 2.1 Å", "on_the_relaxed_bare_face": "each element's outermost atom lies at a depth of 0.0 Å for Sr, 1.5 Å for P and 1.6 Å for Ag", "note": "The lattice lengths are the unstrained crystal's, and the bare levels the strained film's.", "hse06_gap_eV": 0.94, "r2scan_rvv10_gap_without_spin_orbit_coupling_eV": 0.6, "spin_orbit_coupling_included": true, "bare_ionisation_energy_eV": 2.39, "bare_electron_affinity_eV": 1.45}, "fit": "2 cells of SrAgP(0001) on 2 of RbTbSe₂(0001), with [2-1-10] along [11-20], in 30.8 Å² and 60 atoms; the film is strained by −4.1% and −4.1% in the plane and +3.3% along its normal", "values": {"valence_offset_eV": 2.41, "conduction_offset_eV": 0.82, "work_of_separation_J_per_m2": 1.49, "shortest_distance_across_A": 3.29, "interface_dipole_eV": 2.88, "alignment": "staggered (type II), with the lower conduction edge in RbTbSe₂ and the higher valence edge in SrAgP"}, "standard_errors": {"valence_offset_eV": 0.13, "conduction_offset_eV": 0.13, "interface_dipole_eV": 0.13}, "definitions": {"valence_offset_eV": "The film's valence edge less the substrate's.", "conduction_offset_eV": "The film's conduction edge less the substrate's.", "work_of_separation_J_per_m2": "The energy to part the interface into two relaxed slabs, with the film still strained.", "shortest_distance_across_A": "The shortest distance between an atom of the substrate and one of the film.", "interface_dipole_eV": "How far joining raises the film's levels against the substrate's, from where a common vacuum level puts them.", "standard_errors": "Rough allowances for tied endings, a field in a slab, charge in r²SCAN's bands or a semimetal's gap on the k-mesh. They aren't statistical, and leave out the method's own error."}, "search": ["the learned potential PET-MAD, with D3's dispersion, relaxed 32 placings of 2 pairs of endings, and has a work of separation of 1.54 J/m² for this one", "RbTbSe₂(0001) is made neutral by a partly filled outer plane, and ends, before relaxing and in 2 cells of its face, in Rb, Se₂ at 2.4 Å", "SrAgP(0001) is made neutral by a partly filled outer plane, and ends, before relaxing and in 2 cells of its face, in Sr, Ag₂P₂ at 2.1 Å", "the potential has no spin, and was given Y in place of Tb"], "other_endings": ["in the same DFT with SrAgP ending in AgP, Sr₂ at 2.1 Å, which ranks 1.09 J/m² behind: valence offset +0.44 eV, conduction offset −1.16 eV, dipole +3.08 eV and work of separation 0.53 J/m², with a bare ionisation energy of 4.57 eV for SrAgP and Ag–Se nearest across (its joined cell's furthest atom, of Ag, moved 0.84 Å; less sure, for next to no gap in the joined cell and states deep in a bare slab's gap)"], "bonding": "shortest distance across 3.29 Å (P–Rb, the film's atom first); contacts within 1.17 times their covalent radii and 0.7 Å of both atoms' shortest: P–Rb 9.7 per nm² at 3.29–3.45 Å, Ag–Rb 9.7 per nm² at 3.32 Å, Sr–Se 9.7 per nm² at 3.33–3.40 Å", "structure": {"cell_A": [[-2.108, 3.65, 0.0], [-6.323, -3.65, 0.0], [0.0, 0.0, 64.0]], "symbols": "Rb Se Se Tb Tb Se Se Rb Rb Se Se Tb Tb Se Se Rb Rb Se Se Tb Tb Se Se Rb Sr Ag P Ag P Sr Sr Ag P Ag P Sr Sr Ag P Ag P Sr Sr Ag P Ag P Sr Sr Ag P Ag P Sr Sr Ag P Ag P Sr", "substrate_atoms": 24, "positions_from_the_learned_potential_A": [[-4.23, -0.02, 7.71], [-6.33, -1.22, 9.82], [-4.21, 2.44, 9.81], [-2.09, 1.22, 11.36], [-6.34, 1.2, 11.38], [-4.22, 0.0, 12.93], [-8.43, 0.0, 12.93], [-4.22, 2.43, 15.32], [-6.32, -1.22, 15.32], [-6.32, 1.22, 17.7], [-2.11, 1.22, 17.7], [-8.43, 0.0, 19.27], [-4.22, 0.0, 19.27], [-4.22, 2.43, 20.83], [-6.32, -1.22, 20.83], [-2.11, 1.22, 23.22], [-6.32, 1.22, 23.22], [-4.16, 0.03, 25.67], [-2.12, 3.64, 25.66], [-6.3, -1.21, 27.15], [-4.19, 2.44, 27.24], [-2.01, 1.27, 28.85], [-6.37, 1.19, 28.74], [-4.19, 0.01, 30.91], [-4.06, 0.08, 56.29], [-6.4, -1.27, 54.76], [-6.3, 1.22, 54.68], [-4.12, 2.48, 54.45], [-2.1, 1.21, 54.2], [-4.24, -0.02, 52.37], [-8.36, 0.03, 52.39], [-6.3, 1.22, 50.26], [-6.3, -1.21, 50.26], [-2.08, 1.22, 50.26], [-4.19, 2.44, 50.26], [-4.19, 0.0, 48.13], [-8.41, 0.0, 48.13], [-6.3, -1.21, 45.99], [-6.3, 1.22, 45.99], [-4.19, 2.44, 45.99], [-2.08, 1.22, 45.99], [-4.19, 0.0, 43.86], [-8.41, 0.0, 43.86], [-6.3, 1.22, 41.73], [-6.3, -1.21, 41.73], [-2.08, 1.22, 41.73], [-4.19, 2.44, 41.73], [-4.19, 0.0, 39.6], [-8.41, 0.0, 39.6], [-6.3, -1.21, 37.47], [-6.3, 1.22, 37.47], [-4.19, 2.44, 37.47], [-2.08, 1.22, 37.47], [-4.2, 0.0, 35.33], [-8.4, 0.01, 35.32], [-6.28, 1.23, 33.2], [-6.33, -1.23, 33.14], [-2.11, 1.21, 33.23], [-4.18, 2.45, 33.36], [-8.41, -0.0, 31.1]], "relaxed_positions_A": [[-4.23, -0.02, 7.71], [-6.33, -1.22, 9.82], [-4.21, 2.44, 9.81], [-2.09, 1.22, 11.36], [-6.34, 1.2, 11.38], [-4.22, 0.0, 12.93], [-8.43, 0.0, 12.93], [-4.22, 2.43, 15.32], [-6.32, -1.22, 15.32], [-6.32, 1.22, 17.7], [-2.11, 1.22, 17.7], [-8.43, 0.0, 19.27], [-4.22, 0.0, 19.27], [-4.22, 2.43, 20.83], [-6.32, -1.22, 20.83], [-2.11, 1.22, 23.22], [-6.32, 1.22, 23.22], [-4.18, 0.02, 25.66], [-2.13, 3.64, 25.63], [-6.31, -1.21, 27.15], [-4.2, 2.44, 27.22], [-2.03, 1.26, 28.82], [-6.37, 1.19, 28.72], [-4.19, 0.01, 30.93], [-4.07, 0.08, 56.31], [-6.41, -1.28, 54.78], [-6.32, 1.21, 54.7], [-4.14, 2.47, 54.47], [-2.12, 1.21, 54.21], [-4.25, -0.03, 52.39], [-8.37, 0.03, 52.4], [-6.32, 1.21, 50.27], [-6.32, -1.22, 50.27], [-2.1, 1.21, 50.27], [-4.21, 2.43, 50.27], [-4.21, -0.0, 48.14], [-8.42, -0.0, 48.14], [-6.32, -1.22, 46.01], [-6.32, 1.21, 46.01], [-4.21, 2.43, 46.01], [-2.1, 1.21, 46.01], [-4.21, -0.0, 43.88], [-8.42, -0.0, 43.88], [-6.32, 1.21, 41.74], [-6.32, -1.22, 41.74], [-2.1, 1.21, 41.74], [-4.21, 2.43, 41.74], [-4.21, -0.0, 39.61], [-8.42, -0.0, 39.61], [-6.32, -1.22, 37.48], [-6.32, 1.21, 37.48], [-4.21, 2.43, 37.48], [-2.1, 1.21, 37.48], [-4.21, -0.01, 35.35], [-8.41, 0.0, 35.35], [-6.3, 1.22, 33.19], [-6.33, -1.23, 33.1], [-2.12, 1.2, 33.23], [-4.19, 2.44, 33.38], [-8.43, -0.01, 31.14]], "largest_force_eV_per_A": 0.037}, "notes_on_the_results": {"warnings": ["The slab of RbTbSe₂ carries a field, by which its levels are put 0.88 eV lower at the interface than in its middle. The values are less sure for that.", "RbTbSe₂'s bare levels, and so the dipole, are those of its partly filled plane, and may be far from a real surface's. So may the line-up, where the crystals hardly bond.", "In the slab of SrAgP, the elements' potentials have shifted from the bulk's by amounts that differ by 0.36 eV, and their mean places its edges.", "Alone, the slab of SrAgP has states deep in its gap, as a face that isn't fully reconstructed does. Its bare levels, the dipole and the work may therefore be far from a real surface's, and so may the line-up where the crystals hardly bond."]}, "run_times": ["structure search with the learned potential PET-MAD and D3 (60 atoms): 143 s on 16 vCPUs (AMD EPYC).", "r²SCAN+rVV10 potentials and edges of a bulk crystal in our DFT code, 2 runs (4 to 6 atoms): 4 to 6 s each on 16 vCPUs (AMD EPYC).", "HSE06 band edges of a bulk crystal in our DFT code (4 atoms): 34 s on 16 vCPUs (AMD EPYC).", "HSE06 band edges of a bulk crystal in our DFT code (6 atoms): 20 s on 16 vCPUs (Intel Xeon).", "r²SCAN+rVV10 relaxation of a slab in our DFT code, 2 runs (36 to 60 atoms): 140 to 869 s each on 16 vCPUs (AMD EPYC).", "r²SCAN+rVV10 single point of a slab in our DFT code, 2 runs (36 to 60 atoms): 113 to 1,054 s each on 16 vCPUs (AMD EPYC).", "r²SCAN+rVV10 relaxation of a slab in our DFT code, 3 runs (24 to 60 atoms): 42 to 144 s each on 16 vCPUs (AMD EPYC).", "r²SCAN+rVV10 single point of a slab in our DFT code, 3 runs (24 to 60 atoms): 34 to 233 s each on 16 vCPUs (AMD EPYC)."]}